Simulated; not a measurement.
{"series": "Local modes of Li_Al–Si_Al in wurtzite AlN, by charge", "what_changes": "the charge", "about": "These values are gathered from the members' own records, and the series may have further members that aren't given here. A pair of members is compared in the methods that have both. The methods disagree on it if two put it in opposite orders, each by more than any stated margin, and it's otherwise too close to tell if one is within that margin. Signs are counted likewise. A percentage is null where the mean size is within the margin. Agreement between methods doesn't show that they're right.", "quantities": [{"quantity": "the harmonic wavenumber of the highest local vibrational mode of the defect's light atoms and their neighbours, in cm⁻¹", "methods_and_checks": ["Plane-wave PAW DFT in VASP, by finite displacements, in cells of 64 to 224 sites. Each method relaxes the defect itself, on one fixed lattice. A mode counts as local only outside the host's phonon bands, so a defect with none may still vibrate faster than one whose mode lies in a gap between them. Another method's value is for the mode that is highest in r²SCAN, though it may not be that method's own highest. It's r²SCAN's value times their ratio, which may be from a smaller cell or fewer k-points. A small v is a vacancy. For modes of heavier atoms, r²SCAN passed a check against 45 measured lines in semiconductors, with none in an oxide. It found no mode for one. Its harmonic values of the rest were 2.0% off on average and 9% at worst, and its changes between defects in one host were 8% off, with the right sign in 269 of the 270 that were over 3%. HSE06 was about 2% off, and PBEsol and RPBE 3 to 4% too low."], "members": [{"member": "-1", "note": "In r²SCAN it lies 4% above the host's phonon bands, but so near them that the longest longitudinal optical waves, which the cell lacks, may reach it. The light atom with the largest share is Si (20%), which is nearest to N at 1.71 Å and N at 1.79 Å.", "r²SCAN": 931.0, "HSE06": 937.0, "PBEsol": 916.0, "RPBE": 918.0}, {"member": "0", "note": "In r²SCAN it lies 3% above the host's phonon bands, but so near them that the longest longitudinal optical waves, which the cell lacks, may reach it. The light atom with the largest share is Si (20%), which is nearest to N at 1.71 Å and N at 1.79 Å.", "r²SCAN": 921.0, "HSE06": 927.0, "PBEsol": 906.0, "RPBE": 909.0}], "agreement": {"margin": 10.0, "all methods": {"on_each_member's_sign": {"agree": 2, "disagree": 0}, "on_each_pair's_order": {"agree": 0, "disagree": 0, "too_close_to_tell": 1}}, "HSE06 against r²SCAN": {"on_each_member's_sign": {"agree": 2, "disagree": 0}, "on_each_pair's_order": {"agree": 0, "disagree": 0, "too_close_to_tell": 1}, "mean_difference": 6.0, "mean_absolute_difference_as_percent_of_the_mean_size": 0.6, "mean_absolute_difference_in_changes_between_members_as_percent_of_their_mean_size": null}, "PBEsol against r²SCAN": {"on_each_member's_sign": {"agree": 2, "disagree": 0}, "on_each_pair's_order": {"agree": 0, "disagree": 0, "too_close_to_tell": 1}, "mean_difference": -15.0, "mean_absolute_difference_as_percent_of_the_mean_size": 1.6, "mean_absolute_difference_in_changes_between_members_as_percent_of_their_mean_size": null}, "RPBE against r²SCAN": {"on_each_member's_sign": {"agree": 2, "disagree": 0}, "on_each_pair's_order": {"agree": 0, "disagree": 0, "too_close_to_tell": 1}, "mean_difference": -12.5, "mean_absolute_difference_as_percent_of_the_mean_size": 1.3, "mean_absolute_difference_in_changes_between_members_as_percent_of_their_mean_size": null}}}]}